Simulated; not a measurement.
{"formula": "TaPdP2", "space_group": "Pnma", "property": "orbital make-up of the electronic states", "method": {"name": "r²SCAN, with Löwdin's projections of the states", "program": "our DFT code", "known_error": "In our tests on 61 crystals, our DFT code and VASP agreed within 0.05 eV on a centre and 1 point on a share nine times in ten, but another choice of orbitals often changes a share by 10 to 60% of itself, and typically moves a centre by 0.1 eV, or by 0.3 for an early metal's d and 0.7 for a metal's p."}, "notes": ["Our DFT code projects the states on free atoms' orbitals, made orthogonal by Löwdin's method, and our own script averages over energy, so counts and shares are approximate.", "A shell's centre is the mean energy of the middle 80% of its filled states, over all its element's atoms, and its marks are the means around their 10% and 90% points. Its count includes its share of the bonds, so a formally empty shell has one too.", "Energies are from the Fermi level, and states are counted down to −12 eV, or −17 for Ta 5d and P 3p. A shell may have gaps between its marks, so its centre is a mean and needn't be a level. Weight in a distant band can pull a mark far out, and the centre too.", "Densities of states are of both spins, and are converged to about 5%, except beside narrow peaks and in dips. Those at the Fermi level are averaged over about 0.1 eV, so beside a steep edge they take in its tail.", "The rest of the states lies in shells that aren't named, such as most elements' outer s, or in no orbital, as between the atoms. Most metals' empty p shells aren't projected on, so their neighbours' counts and shares take in part of that weight.", "These states are calculated without spin–orbit coupling, which would split Ta 5d."], "values": {"filled_shells": {"Ta 5d": {"electrons_per_atom": 4.2, "centre_eV": -3.84, "lower_mark_eV": null, "upper_mark_eV": -1.1}, "Pd 4d": {"electrons_per_atom": 9.1, "centre_eV": -4.21, "lower_mark_eV": -6.4, "upper_mark_eV": -2.1}, "P 3p": {"electrons_per_atom": 3.6, "centre_eV": -4.79, "lower_mark_eV": -7.7, "upper_mark_eV": -1.7}}, "states_at_the_fermi_level_per_eV_per_atom": 0.26, "mean_states_per_eV_per_atom_in_ranges_from_the_fermi_level": {"−1.5 to 0 eV": 0.3, "−0.3 to 0 eV": 0.21, "0 to 0.3 eV": 0.29, "0 to 1.5 eV": 0.39}, "shares_at_the_fermi_level_percent": {"Ta 5d": 43, "P 3p": 30, "Pd 4d": 16, "the rest": 11}, "states_at_the_fermi_level_per_eV_per_atom_of_its_element": {"Ta 5d": 0.45, "Pd 4d": 0.16, "P 3p": 0.16}}, "structure": {"cell": {"a": 5.674, "b": 3.371, "c": 12.512}, "sites": [["Ta", "4c", 0.0255, 0.25, 0.169], ["Pd", "4c", 0.0391, 0.25, 0.4093], ["P", "4c", 0.1477, 0.25, 0.7009], ["P", "4c", 0.1629, 0.25, 0.9649]], "relaxed_in": "r²SCAN", "starting_structure": "a guess, made by putting other elements into another crystal's structure, and relaxing or resizing it with learned potentials"}, "ground_state": {"method": "r²SCAN", "program": "our DFT code", "energy_above_hull_meV_per_atom": 51, "magnetic_order": "none"}, "notes_on_the_results": {"notes": ["Part of Ta 5d lies far down, among the s bands, which pull its lower mark down to −9.3 eV, so that isn't given as a value.", "Within 1.5 eV of the Fermi level the density of states, per eV and atom and averaged over about 0.1 eV, is highest (0.66) at the upper end of that range. Within 1.5 eV of the Fermi level it is lowest (0.19) at −0.10 eV."]}, "run_times": {"this_property": ["Our DFT code, r²SCAN single point with density of states (16 atoms, 198 k-points, 1,368-point k-mesh for the density of states): 44 s on 16 vCPUs (AMD EPYC)."]}}